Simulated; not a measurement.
{"material": "P6₃mc GaN(10-10) on P6₃/mmc K₃Bi(0001)", "family": "junctions of semiconductors and insulators", "design": {"substrate": "K3Bi", "film": "GaN", "fit": 1}, "method": "One abrupt interface between two stoichiometric slabs in vacuum, at 0 K, with the film strained to the substrate. Indices are on the axes of each space group's standard setting. Each crystal was relaxed beforehand in r²SCAN+rVV10 in VASP. The learned potential PET-MAD ranked its faces and endings, and with D3 chose the arrangement, and but for magnetic metals and some other magnets set the film's thinning and inner displacements and each slab's far face, which DFT holds as they are. r²SCAN+rVV10 in our DFT code (PAW, 480 eV, dipole correction) relaxed up to 6 Å on each side of the interface, and the same atoms of each slab alone, for up to three pairs of endings. The values are those of the pair with the highest work of separation less the cost of its two cuts, which is the potential's less what the bare slabs gain in DFT. Band edges are those of the unstrained bulk crystals in HSE06, plus any spin–orbit shift, lined up by the atoms' potentials in each slab's middle, and followed to the interface along any field there. The spin–orbit shifts of K₃Bi are HSE06's own, on that build. They're how far the whole zone's edges move, against the mean potential, when the coupling is turned on. The spin–orbit shifts of GaN are from r²SCAN in VASP.", "check_against_measurements": {"summary": "The valence offsets were compared with published measurements on 103 pairs, whatever face was measured, and the conduction offsets on 40, many of them derived from measured gaps. They were 0.91 and 0.93 eV off (root mean square). Half of the valence offsets were within 0.38 eV, but 19 missed by over 1 eV, and the worst by 3.9 eV. Sorted afterwards, those with a face that is said to be made neutral by a partly filled plane, or with a warning of a field, did no better than predicting no change, and those with a gap of over 6 eV were about 1.2 eV off. The work and the dipole are unchecked. About a fifth of the library was added after this comparison: most of its magnets, ordered alloys and semimetals, every crystal of over 24 atoms, and those with Pr, Nd or a noble gas.", "properties": {"valence offset": {"bar": "missed, with a mean error in a change of 0.92 eV, against a bar of 0.35 and 1.76 for predicting no change", "least_change_taken_as_resolved": "0.95 eV"}, "conduction offset": {"bar": "missed, with a mean error in a change of 0.70 eV, against a bar of 0.35 and 1.42 for predicting no change", "least_change_taken_as_resolved": "0.95 eV"}}}, "warnings": ["Nothing tests how far the two crystals would react in time, or whether this interface could be grown. Other faces, endings or oxygen contents can give very different values."], "caution": "Some of these results are doubtful; see the notes after them.", "substrate": {"formula": "K3Bi", "space_group": "P6_3/mmc", "lattice_lengths_A": [6.129, 6.129, 10.856], "face": "(0001)", "cells_in_the_ending": 1, "outer_planes_before_relaxing": "K, KBi at 1.8 Å", "on_the_relaxed_bare_face": "each element's outermost atom lies at a depth of 0.0 Å for K and 1.8 Å for Bi", "hse06_gap_eV": 0.06, "r2scan_rvv10_gap_without_spin_orbit_coupling_eV": 0.44, "spin_orbit_coupling_included": true, "bare_ionisation_energy_eV": 2.26, "bare_electron_affinity_eV": 2.2}, "film": {"formula": "GaN", "space_group": "P6_3mc", "lattice_lengths_A": [3.182, 3.182, 5.183], "face": "(10-10)", "cells_in_the_ending": 1, "outer_planes_before_relaxing": "GaN, GaN at 0.9 Å, GaN at 2.8 Å", "on_the_relaxed_bare_face": "each element's outermost atom lies at a depth of 0.0 Å for N and 0.3 Å for Ga", "note": "The lattice lengths are the unstrained crystal's, and the bare levels the strained film's.", "hse06_gap_eV": 3.2, "r2scan_rvv10_gap_without_spin_orbit_coupling_eV": 2.32, "spin_orbit_coupling_included": true, "bare_ionisation_energy_eV": 6.62, "bare_electron_affinity_eV": 3.42}, "fit": "2 cells of GaN(10-10) on 1 of K₃Bi(0001), with [1-213] along [11-20], in 32.5 Å² and 76 atoms; the film is strained by +2.4% and −3.7% in the plane and +0.7% along its normal", "values": {"valence_offset_eV": -1.23, "conduction_offset_eV": 1.9, "work_of_separation_J_per_m2": 1.16, "shortest_distance_across_A": 2.68, "interface_dipole_eV": 3.12, "alignment": "straddling (type I), with the lower conduction edge in K₃Bi and the higher valence edge in K₃Bi"}, "standard_errors": {}, "definitions": {"valence_offset_eV": "The film's valence edge less the substrate's.", "conduction_offset_eV": "The film's conduction edge less the substrate's.", "work_of_separation_J_per_m2": "The energy to part the interface into two relaxed slabs, with the film still strained.", "shortest_distance_across_A": "The shortest distance between an atom of the substrate and one of the film.", "interface_dipole_eV": "How far joining raises the film's levels against the substrate's, from where a common vacuum level puts them."}, "search": ["the learned potential PET-MAD, with D3's dispersion, relaxed 32 placings, and has a work of separation of 1.23 J/m² for this one", "K₃Bi ends, before relaxing and in one cell of its face, in K, KBi at 1.8 Å", "GaN ends, before relaxing and in one cell of its face, in GaN, GaN at 0.9 Å, GaN at 2.8 Å"], "other_endings": [], "bonding": "shortest distance across 2.68 Å (N–K, the film's atom first); contacts within 1.17 times their covalent radii and 0.7 Å of both atoms' shortest: N–K 15.4 per nm² at 2.68–3.13 Å, Ga–K 12.3 per nm² at 2.90–3.37 Å", "structure": {"cell_A": [[6.129, 0.0, 0.0], [-3.064, 5.308, 0.0], [0.0, 0.0, 57.6]], "symbols": "K K Bi K K K Bi K K K Bi K K K Bi K K K Bi K Ga N Ga N Ga N Ga N Ga N Ga N Ga N Ga N Ga N Ga N Ga N Ga N Ga N Ga N Ga N Ga N Ga N Ga N Ga N Ga N Ga N Ga N Ga N Ga N Ga N Ga N Ga N Ga N", "substrate_atoms": 20, "positions_from_the_learned_potential_A": [[0.01, 3.54, 6.73], [0.01, 0.0, 8.57], [3.07, 1.77, 8.5], [-0.0, 3.54, 10.38], [3.06, 1.77, 12.19], [0.0, 0.0, 14.0], [-0.0, 3.54, 14.0], [3.06, 1.77, 15.82], [-0.0, 3.54, 17.61], [0.0, 0.0, 19.43], [3.06, 1.77, 19.43], [-0.0, 3.54, 21.24], [3.06, 1.77, 23.04], [0.0, 0.0, 24.86], [-0.0, 3.54, 24.86], [3.06, 1.77, 26.67], [-0.04, 3.56, 28.37], [0.19, 0.02, 30.97], [3.41, 1.68, 30.41], [0.56, 3.37, 31.41], [0.75, 3.27, 50.58], [-0.8, 4.16, 50.87], [2.45, 0.52, 50.02], [0.76, 1.5, 49.94], [1.66, 4.52, 48.05], [3.03, 0.18, 48.11], [3.22, 1.84, 47.17], [1.51, 2.83, 47.14], [0.91, 3.18, 45.33], [-0.8, 4.16, 45.34], [2.44, 0.52, 44.38], [0.74, 1.51, 44.37], [1.67, 4.5, 42.55], [3.03, 0.18, 42.56], [3.2, 1.85, 41.61], [1.5, 2.83, 41.59], [0.91, 3.18, 39.77], [-0.8, 4.16, 39.79], [2.44, 0.52, 38.83], [0.74, 1.51, 38.82], [1.68, 4.51, 37.01], [3.03, 0.17, 37.0], [3.2, 1.85, 36.1], [1.5, 2.84, 36.09], [0.93, 3.16, 34.26], [-0.79, 4.16, 34.12], [2.39, 0.64, 33.34], [0.73, 1.51, 33.33], [5.34, 0.62, 50.58], [3.8, 1.51, 50.87], [3.98, 3.17, 50.02], [2.29, 4.15, 49.94], [0.12, 1.86, 48.05], [-1.57, 2.84, 48.11], [-1.38, 4.5, 47.17], [-0.02, 0.18, 47.14], [5.5, 0.52, 45.33], [3.8, 1.51, 45.34], [3.97, 3.18, 44.38], [2.27, 4.16, 44.37], [0.14, 1.85, 42.55], [-1.56, 2.83, 42.56], [-1.39, 4.5, 41.61], [-0.03, 0.18, 41.59], [5.5, 0.52, 39.77], [3.8, 1.51, 39.79], [3.97, 3.18, 38.83], [2.27, 4.16, 38.82], [0.14, 1.85, 37.01], [-1.56, 2.84, 37.0], [-1.4, 4.51, 36.04], [-0.03, 0.18, 36.06], [5.52, 0.52, 34.21], [3.81, 1.5, 34.28], [3.85, 3.17, 33.37], [2.26, 4.16, 33.33]], "relaxed_positions_A": [[0.01, 3.54, 6.73], [0.01, 0.0, 8.57], [3.07, 1.77, 8.5], [-0.0, 3.54, 10.38], [3.06, 1.77, 12.19], [0.0, 0.0, 14.0], [0.0, 3.54, 14.0], [3.06, 1.77, 15.82], [0.0, 3.54, 17.61], [0.0, 0.0, 19.43], [3.06, 1.77, 19.43], [0.0, 3.54, 21.24], [3.06, 1.77, 23.04], [0.0, 0.0, 24.86], [0.0, 3.54, 24.86], [3.06, 1.77, 26.67], [-0.05, 3.57, 28.35], [0.19, 0.02, 30.96], [3.39, 1.67, 30.38], [0.54, 3.37, 31.39], [0.75, 3.27, 50.58], [-0.79, 4.16, 50.87], [2.46, 0.51, 50.02], [0.76, 1.5, 49.94], [1.66, 4.51, 48.05], [3.04, 0.18, 48.12], [3.22, 1.84, 47.17], [1.52, 2.83, 47.15], [0.91, 3.17, 45.33], [-0.79, 4.16, 45.34], [2.44, 0.52, 44.39], [0.74, 1.51, 44.37], [1.68, 4.5, 42.55], [3.04, 0.18, 42.57], [3.21, 1.85, 41.61], [1.51, 2.83, 41.6], [0.91, 3.17, 39.78], [-0.79, 4.16, 39.79], [2.44, 0.52, 38.83], [0.74, 1.51, 38.82], [1.69, 4.5, 37.01], [3.04, 0.17, 37.01], [3.2, 1.85, 36.1], [1.5, 2.83, 36.09], [0.94, 3.15, 34.25], [-0.78, 4.16, 34.11], [2.39, 0.64, 33.34], [0.73, 1.51, 33.31], [5.35, 0.61, 50.58], [3.8, 1.5, 50.87], [3.99, 3.17, 50.02], [2.29, 4.15, 49.94], [0.13, 1.86, 48.05], [-1.56, 2.83, 48.12], [-1.37, 4.5, 47.17], [-0.02, 0.17, 47.15], [5.51, 0.52, 45.33], [3.81, 1.5, 45.34], [3.98, 3.17, 44.39], [2.27, 4.16, 44.37], [0.15, 1.85, 42.55], [-1.56, 2.83, 42.57], [-1.39, 4.5, 41.61], [-0.02, 0.18, 41.6], [5.51, 0.52, 39.78], [3.81, 1.5, 39.79], [3.98, 3.17, 38.83], [2.27, 4.16, 38.82], [0.15, 1.84, 37.01], [-1.55, 2.84, 37.0], [-1.39, 4.51, 36.04], [-0.02, 0.18, 36.06], [5.53, 0.51, 34.2], [3.82, 1.49, 34.28], [3.85, 3.17, 33.4], [2.26, 4.16, 33.31]], "largest_force_eV_per_A": 0.02}, "notes_on_the_results": {"warnings": ["Spin–orbit coupling may close or invert K₃Bi's gap, so its edges may be out by a few tenths of an eV.", "The comparison with measurements had no search of the whole zone, and took every spin–orbit shift from r²SCAN, so it doesn't test how the edges of K₃Bi are found here."]}, "run_times": ["structure search with the learned potential PET-MAD and D3 (76 atoms): 200 s on 16 vCPUs (AMD EPYC).", "r²SCAN+rVV10 potentials and edges of a bulk crystal in our DFT code, 2 runs (4 to 8 atoms): 6 to 8 s each on 16 vCPUs (AMD EPYC, Intel Xeon).", "HSE06 band edges of a bulk crystal in our DFT code, 2 runs (4 to 8 atoms): 9 to 17 s each on 16 vCPUs (AMD EPYC, Intel Xeon).", "r²SCAN+rVV10 relaxation of a slab in our DFT code, 3 runs (20 to 76 atoms): 30 to 238 s each on 16 vCPUs (AMD EPYC, Intel Xeon).", "r²SCAN+rVV10 single point of a slab in our DFT code, 3 runs (20 to 76 atoms): 20 to 94 s each on 16 vCPUs (AMD EPYC, Intel Xeon).", "HSE06 band edges of K₃Bi, at listed points and over the zone, in our DFT code (8 atoms): 13 s on 16 vCPUs (Intel Xeon).", "HSE06 band edges of K₃Bi over the zone, without and with spin–orbit coupling, each started from r²SCAN, in our DFT code (8 atoms): 55 s on 16 vCPUs (Intel Xeon).", "HSE06 band edges of GaN, at listed points and over the zone, in our DFT code (4 atoms): 8 s on 16 vCPUs (AMD EPYC)."]}